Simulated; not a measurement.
{"formula": "CuZnCr4Te8", "space_group": "F-43m", "property": "plasma frequency and Fermi velocity", "method": {"name": "r²SCAN+rVV10", "program": "The DFT code and BoltzTraP2 26.3.1", "known_error": "In our tests on 28 metals, its plasma frequencies missed the measured ones by 13% in the median and were mostly too high, most of all in the magnets Fe and FeSn, at 1.7 and 2.6 times the measured."}, "notes": ["BoltzTraP2 interpolated the bands from 35 irreducible k-points. The sums over the Fermi surface are at 300 K, without spin–orbit coupling. The plasma frequency is Drude's, unscreened. All electrons are taken to have one mean free path λ, which isn't calculated. Correlations that make electrons heavier are left out.", "These are the figures of the magnetic order that is given, and can change much with that order.", "The remaining notes are on the crystal's structure and ground state.", "r²SCAN+rVV10 can give a metal moments that are too large, or that the real one lacks, and can choose the wrong order."], "values": {"plasma_frequency_eV": 2.15, "rms_fermi_velocity_1e5_m_per_s": 4.35, "resistivity_times_mean_free_path_1e-16_ohm_m2": 47.4, "spin_polarisation_of_current_percent": 26}, "structure": {"cell": {"a": 11.242}, "sites": [["Cu", "4a", 0, 0, 0], ["Zn", "4c", 0.25, 0.25, 0.25], ["Cr", "16e", 0.6267, 0.6267, 0.6267], ["Te", "16e", 0.384, 0.384, 0.384], ["Te", "16e", 0.8686, 0.8686, 0.8686]], "relaxed_in": "r²SCAN+rVV10", "starting_structure": "a guess, made by putting other elements into another crystal's structure, and relaxing or resizing it with learned potentials"}, "ground_state": {"method": "r²SCAN+rVV10", "program": "dft", "energy_above_hull_meV_per_atom": 1, "magnetic_order": "ferromagnetic"}, "notes_on_the_results": {"notes": ["The mean plasma frequency is 1.71 eV for the majority spin and 1.30 eV for the minority spin, which add in squares. In these sums the two spins have 0.17 and 0.07 states per eV and atom, with root-mean-square velocities of 4.12 and 4.83 × 10⁵ m/s. With one relaxation time, the current's spin polarisation is 26%, in favour of the majority spin."]}, "run_times": {"this_property": ["r²SCAN+rVV10 single point with band energies, 3 runs (14 atoms, 8×8×8 k-mesh, spin-polarised): from 26 s (bands at 16 k-points) to 1.8 min (bands at 320 k-points) on 16 vCPUs (AMD EPYC), summing to 2.8 min.", "BoltzTraP2, band interpolation and Boltzmann transport, 2 runs (14 atoms, 7 bands): 5 s (35 irreducible k-points) and 6 s (16 irreducible k-points) on 4 vCPUs (AMD EPYC).", "Together these used 45 vCPU-minutes."]}}